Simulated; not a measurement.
{"series": "Adsorption of the hydrogen halides on β-Si₃N₄(0001) with 6.0 Cl and 6.0 NH per nm²", "what_changes": "the halogen", "about": "These values are gathered from the members' own records, and the series may have further members that aren't given here. A pair of members is compared in the methods that have both. The methods disagree on it if two put it in opposite orders, each by more than any stated margin, and it's otherwise too close to tell if one is within that margin. Signs are counted likewise. A percentage is null where the mean size is within the margin. Agreement between methods doesn't show that they're right.", "quantities": [{"quantity": "adsorption energy, in eV", "methods_and_checks": ["Plane-wave PAW DFT, with one adsorbate in a periodic slab's cell. A learned potential proposed the poses, r²SCAN+rVV10 relaxed the best, and the other functionals took its lowest structure, which they relaxed again on metals and left as it was elsewhere, so another form may be lower in them. Each value is for the lowest structure found in which the adsorbate stays whole, counted from the clean slab and the free adsorbate, and is negative for binding. A member that reacted in every start, or in effect in its lowest structure, is missing. Reactions weren't searched for and no barrier was calculated, so a member with no remark on a lower product may be only metastable too. Members can also differ in their cell, as each one's coverage shows, and unlike surfaces in their slab's thickness and in how fully they're ended."], "members": [{"member": "HF", "note": "0.7 per nm²; hydrogen-bonded; the search also met a lower product of a reaction, at -0.85 eV in r²SCAN+rVV10; its class is unchecked against measurements", "r²SCAN+rVV10": -0.19, "rev-vdW-DF2": -0.16, "RPBE-D3": -0.15, "HSE06-D3": -0.17, "ωB97M-V": -0.16}, {"member": "HCl", "note": "0.7 per nm²; hydrogen-bonded; its class is unchecked against measurements", "r²SCAN+rVV10": -0.16, "rev-vdW-DF2": -0.15, "RPBE-D3": -0.17, "HSE06-D3": -0.18, "ωB97M-V": -0.16}, {"member": "HBr", "note": "0.7 per nm²; hydrogen-bonded; its class is unchecked against measurements", "r²SCAN+rVV10": -0.16, "rev-vdW-DF2": -0.15, "RPBE-D3": -0.17, "HSE06-D3": -0.2, "ωB97M-V": -0.17}], "agreement": {"margin": 0.05, "all methods": {"on_each_member's_sign": {"agree": 3, "disagree": 0}, "on_each_pair's_order": {"agree": 0, "disagree": 0, "too_close_to_tell": 3}}, "rev-vdW-DF2 against r²SCAN+rVV10": {"on_each_member's_sign": {"agree": 3, "disagree": 0}, "on_each_pair's_order": {"agree": 0, "disagree": 0, "too_close_to_tell": 3}, "mean_difference": 0.0167, "mean_absolute_difference_as_percent_of_the_mean_size": 9.8, "mean_absolute_difference_in_changes_between_members_as_percent_of_their_mean_size": null}, "RPBE-D3 against r²SCAN+rVV10": {"on_each_member's_sign": {"agree": 3, "disagree": 0}, "on_each_pair's_order": {"agree": 0, "disagree": 0, "too_close_to_tell": 3}, "mean_difference": 0.00667, "mean_absolute_difference_as_percent_of_the_mean_size": 11.8, "mean_absolute_difference_in_changes_between_members_as_percent_of_their_mean_size": null}, "HSE06-D3 against r²SCAN+rVV10": {"on_each_member's_sign": {"agree": 3, "disagree": 0}, "on_each_pair's_order": {"agree": 0, "disagree": 0, "too_close_to_tell": 3}, "mean_difference": -0.0133, "mean_absolute_difference_as_percent_of_the_mean_size": 15.7, "mean_absolute_difference_in_changes_between_members_as_percent_of_their_mean_size": null}, "ωB97M-V against r²SCAN+rVV10": {"on_each_member's_sign": {"agree": 3, "disagree": 0}, "on_each_pair's_order": {"agree": 0, "disagree": 0, "too_close_to_tell": 3}, "mean_difference": 0.00667, "mean_absolute_difference_as_percent_of_the_mean_size": 7.8, "mean_absolute_difference_in_changes_between_members_as_percent_of_their_mean_size": null}}}]}